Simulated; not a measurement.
{"formula": "Ba3Sr2Ti5O15", "space_group": "C2/m", "property": "the electronic and static permittivities, Born charges and optical vibrations at Γ", "method": {"name": "the dielectric response, starting from the crystal as relaxed in BLYP", "program": "our DFT code", "run_in": "BLYP", "as_run": ["Our DFT code calculated the response to a field and the vibrations at Γ by perturbation theory in BLYP, for the relaxed crystal."], "by_quantity": ["birefringence: BLYP, of the electrons alone, at long wavelengths; in size", "refractive index: BLYP, of the electrons alone, at long wavelengths"], "in_general": "Perturbation theory gives the electronic permittivity and, except in most magnets, the Born charges. Where it can't take the ground state's functional, another stands in. Harmonic vibrations give the ions' part. Against measurements, r²SCAN's electronic permittivity was typically 5% off (HSE06's 2%), at worst 31% high or 66% low, and the top frequency 3%. Across 120 crystals, r²SCAN's static permittivity was typically 4% off below 20, and 21% above. Our DFT code gives the electrons' response and force constants. A repeat uses VASP. Our own scripts take slopes where runs give only forces or Berry phases, impose symmetry and sum rules, find the modes, and apply Gonze and Lee's formulas.", "caveats": ["The real crystal has Ba and Sr at random. This is an ordered model of it, in a supercell of five formula units, which isn't cubic."]}, "notes": ["Our DFT code calculated the response to a field and the vibrations at Γ by perturbation theory in BLYP, for the relaxed crystal."], "caution": "Some of these results are doubtful; see the notes after them.", "values": {"electronic_permittivity": 6.52, "static_permittivity": null, "refractive_index": 2.553, "birefringence": 0.004, "lowest_optical_vibration_at_Γ_in_cm⁻¹": -241, "highest_vibration_at_Γ_without_the_longitudinal_shift_in_cm⁻¹": 708, "highest_vibration_at_Γ_with_the_longitudinal_shift_in_cm⁻¹": 708}, "structure": {"cell": {"a": 17.079, "b": 5.698, "c": 6.98, "beta": 105.8}, "sites": [["Ba", "2a", 0, 0, 0], ["Ba", "4i", 0.4002, 0, 0.6015], ["Sr", "4i", 0.1995, 0, 0.8012], ["Ti", "2c", 0, 0, 0.5], ["Ti", "4i", 0.2012, 0, 0.3002], ["Ti", "4i", 0.3976, 0, 0.0994], ["O", "2b", 0, 0.5, 0], ["O", "4f", 0.25, 0.25, 0.5], ["O", "4i", 0.1006, 0, 0.3987], ["O", "4i", 0.2994, 0, 0.1994], ["O", "8j", 0.0523, 0.2474, 0.7], ["O", "8j", 0.1533, 0.2505, 0.0969]], "relaxed_in": "BLYP", "starting_structure": "a guess, made by putting Sr on some of the Ba sites of a supercell of BaTiO3"}, "notes_on_the_results": {"notes": ["Electronic permittivity ε∞, with the ions held: 6.51 along b, and from 6.51 to 6.53 in the plane of a and c, with a mean of 6.52. Well below the gap and above the vibrations, the mean gives a refractive index of 2.553, and the birefringence is 0.004.", "Born charges in e, as means over directions, with their range over an element's sites: Ba +2.71 to +2.72, Sr +2.56, Ti +7.38 to +7.46, O −3.39 to −3.33.", "The static permittivity is too unsure to count as a result. A vibration at Γ is imaginary, at 241i cm⁻¹, so in BLYP the crystal would distort, unless zero-point motion or heat holds it. The ions' response holds only at a minimum. Moving the atoms along the vibration at 241i cm⁻¹ would lower the space group to Cm. From the electrons and the real vibrations alone, the static permittivity would be 8.88 along b, and from 8.87 to 9.27 in the plane of a and c, with a mean of 9.01.", "Optical vibrations at Γ, without the longitudinal shift, run from 241i to 708 cm⁻¹, and number 72. Other imaginary ones lie at 240i and 239i cm⁻¹. The lowest one's kinetic energy is 57% O and 42% Ti, and the highest one's 97% O. With the field that a long polar wave brings, the highest frequency in any direction is 708 cm⁻¹.", "By site, the lowest vibration's kinetic energy is 17% Ti3, 16% Ti2, 15% O3 and 10% O4."], "on_the_method": {"caveats": ["The static permittivity is too unsure to count as a result. A vibration at Γ is imaginary, at 241i cm⁻¹, so in BLYP the crystal would distort, unless zero-point motion or heat holds it.", "Other imaginary ones lie at 240i and 239i cm⁻¹."]}}, "run_times": {"this_calculation": ["Our DFT code, BLYP DFPT Γ-point phonons, permittivity and Born charges with their ground state (25 atoms, 48 k-points, further k-points of its own for the field's response): 6.4 min on 16 vCPUs (AMD EPYC)."]}}